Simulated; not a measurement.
{"material": "amorphous Ge₂₁Se₆₄.₈S₁₄.₂", "family": "chalcogenide glasses", "design": {"Ge": 21, "As": 0, "Sb": 0, "Si": 0, "Ga": 0, "chalcogens": {"Se": 82, "S": 18}}, "nominal_atomic_percent": {"Ge": 21, "Se": 64.78, "S": 14.22}, "method": "One small cell of this glass, which a learned potential quenched from the melt. r²SCAN-D3 in the DFT code relaxed the atoms without spin, in a cell whose volume the potential had set, and HSE06 was run on the result. A gap lies between a cell's highest filled and lowest empty levels at Γ. The gap without tail states leaves about four orbitals per hundred atoms out of each band. The formation energy is from the elements' crystals, with no correction. The quench is many orders of magnitude faster than any real melt's, and the glass has no hydrogen or pores, so a deposited film may be denser or lighter. This composition may crystallise or unmix when it is really melted. In tests r²SCAN-D3 lowered the potential's resting cells by 20 to 75 meV/atom, so the potential's structures are approximate.", "check_against_measurements": "None of these values has been checked against measurements.", "atoms_in_the_cell": {"Ge": 17, "S": 11, "Se": 52}, "shows_crystalline_order": false, "formation_energy_ev_per_atom": -0.12, "r2scan_gap_ev": 1.533, "r2scan_gap_without_tail_states_ev": 1.95, "hse06_gap_ev": 2.191, "hse06_gap_without_tail_states_ev": 2.61, "relaxation": {"converged": true, "steps": 21, "energy_change_ev": -2.841, "largest_force_left_ev_per_angstrom": 0.032}, "structure_from_the_learned_potential": {"cubic_cell_side_angstrom": 13.682, "positions_angstrom": {"Ge": [[3.713, 6.564, 8.197], [11.403, 5.362, 9.484], [12.921, 10.249, 8.266], [6.962, 12.302, 3.101], [0.205, 13.265, 6.73], [4.028, 11.36, 1.324], [11.318, 6.031, 13.01], [4.337, 11.528, 11.42], [1.281, 11.043, 12.929], [10.948, 8.607, 10.55], [4.34, 5.333, 10.92], [7.911, 6.883, 4.155], [5.715, 1.338, 6.358], [6.691, 3.556, 3.786], [10.734, 5.54, 2.57], [1.415, 9.305, 2.301], [12.847, 10.531, 4.744]], "S": [[4.37, 8.658, 7.759], [9.963, 4.229, 13.09], [10.594, 3.279, 2.633], [1.137, 10.992, 3.771], [11.435, 6.182, 4.592], [2.576, 5.841, 6.398], [5.68, 11.202, 9.656], [0.455, 3.549, 3.967], [3.572, 9.207, 1.671], [10.281, 7.222, 8.94], [12.4, 6.261, 1.271]], "Se": [[4.938, 0.879, 9.771], [2.708, 4.18, 0.074], [8.719, 6.642, 1.958], [11.279, 9.628, 3.167], [7.372, 10.036, 2.417], [8.053, 0.116, 1.582], [5.7, 8.998, 9.501], [0.134, 1.861, 2.552], [10.153, 8.07, 12.705], [1.795, 0.312, 5.08], [6.992, 3.639, 1.413], [0.0, 12.575, 11.582], [1.052, 7.256, 3.488], [8.648, 2.863, 4.954], [2.377, 6.428, 10.159], [3.896, 3.244, 11.942], [4.991, 1.979, 4.206], [8.575, 4.697, 11.44], [5.524, 5.187, 8.877], [9.781, 10.666, 10.273], [1.216, 11.529, 7.977], [11.886, 2.601, 7.275], [2.161, 12.652, 0.733], [5.421, 6.597, 12.631], [11.957, 12.623, 5.496], [9.626, 6.485, 5.786], [6.254, 1.469, 0.898], [12.901, 5.552, 11.33], [12.851, 4.699, 7.711], [12.14, 2.749, 1.142], [2.744, 9.805, 11.549], [5.734, 11.547, 13.345], [11.657, 12.255, 12.726], [10.436, 11.648, 2.308], [8.156, 12.718, 5.131], [13.314, 1.172, 8.435], [9.73, 3.675, 9.66], [12.841, 8.813, 6.395], [6.307, 12.715, 6.556], [3.827, 6.163, 0.635], [1.748, 2.608, 5.552], [7.564, 2.678, 7.051], [10.889, 11.525, 8.38], [3.851, 1.657, 7.83], [3.145, 13.529, 10.879], [7.142, 9.11, 4.563], [0.051, 9.354, 0.361], [5.933, 5.643, 4.59], [4.619, 12.408, 3.371], [12.248, 12.748, 1.276], [13.262, 8.996, 10.257], [2.731, 7.657, 5.114]]}}, "structure_relaxed_by_dft": {"cubic_cell_side_angstrom": 13.682, "positions_angstrom": {"Ge": [[3.514, 6.903, 7.829], [11.124, 5.772, 9.256], [12.99, 10.721, 8.521], [7.336, 11.629, 3.035], [0.361, 0.03, 7.122], [4.33, 10.911, 1.191], [10.723, 6.365, 12.794], [4.464, 11.378, 11.454], [1.243, 11.299, 12.977], [10.6, 9.066, 10.415], [3.709, 5.536, 10.593], [7.68, 6.411, 4.303], [6.1, 0.592, 6.581], [6.885, 2.93, 3.988], [10.593, 5.45, 2.45], [1.375, 9.447, 2.331], [13.266, 10.687, 4.987]], "S": [[4.598, 8.752, 7.22], [9.187, 4.727, 12.829], [10.852, 3.246, 2.132], [1.495, 11.08, 3.877], [11.177, 6.483, 4.34], [2.219, 6.144, 6.15], [5.617, 11.142, 9.534], [0.55, 3.813, 4.702], [3.366, 8.932, 1.477], [10.097, 7.694, 8.732], [11.9, 6.525, 1.009]], "Se": [[5.682, 0.978, 10.145], [2.023, 4.708, 13.381], [8.287, 5.867, 2.082], [11.623, 9.777, 3.542], [7.77, 9.389, 2.306], [8.188, 13.054, 1.308], [5.86, 9.009, 9.059], [0.402, 2.092, 3.262], [9.726, 8.488, 12.526], [2.13, 0.794, 5.699], [7.162, 2.911, 1.598], [13.611, 13.084, 12.047], [0.814, 7.319, 3.235], [8.916, 2.154, 4.931], [2.08, 7.025, 9.68], [2.633, 3.573, 11.405], [5.281, 1.285, 4.479], [8.151, 5.235, 10.948], [5.047, 5.251, 8.643], [9.648, 11.176, 10.087], [1.232, 12.148, 8.651], [11.701, 2.972, 7.238], [2.712, 12.575, 0.656], [4.82, 6.646, 12.421], [12.367, 12.799, 5.669], [9.549, 5.91, 5.698], [6.374, 0.814, 0.924], [12.423, 5.859, 11.249], [12.647, 5.09, 7.539], [13.004, 3.187, 1.539], [2.485, 10.086, 11.361], [5.921, 10.571, 13.166], [11.556, 12.75, 13.049], [10.71, 11.851, 2.809], [8.378, 11.975, 5.158], [12.949, 1.527, 8.604], [9.468, 4.079, 9.36], [13.51, 9.17, 6.777], [6.538, 11.937, 6.589], [4.185, 5.133, 0.434], [2.242, 3.118, 6.024], [8.045, 1.882, 7.086], [10.843, 11.721, 8.093], [4.376, 1.072, 8.152], [4.137, 0.075, 11.654], [6.585, 8.516, 4.16], [13.541, 9.844, 0.538], [5.991, 4.911, 5.007], [5.0, 11.765, 3.283], [12.058, 13.31, 1.637], [12.957, 9.396, 10.469], [2.933, 6.85, 4.172]]}}, "run_times": ["a learned potential's quench at 0.5 K/ps in LAMMPS, 4 melts to a run, 4 runs (400 to 401 atoms): 4,035 to 5,575 s each on 4 vCPUs (AMD EPYC, Intel Xeon).", "a learned potential's quench of 6 small cells in LAMMPS (80 atoms): 322 s on 4 vCPUs (AMD EPYC).", "r²SCAN-D3 relaxation, 6 runs (80 to 82 atoms): 131 to 440 s each on 16 vCPUs (AMD EPYC, Intel Xeon).", "r²SCAN-D3 single point, 6 runs (80 to 82 atoms): 9 to 19 s each on 16 vCPUs (AMD EPYC, Intel Xeon).", "HSE06 single point, 6 runs (80 to 82 atoms): 40 to 72 s each on 16 vCPUs (AMD EPYC, Intel Xeon)."]}